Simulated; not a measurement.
{"series": "Pairs of Ga on a site of Al with a defect on a site of O in θ-Al2O3, at the charge 0", "what_changes": "the partner", "about": "These values are gathered from the members' own records, and the series may have further members that aren't given here. A pair of members is compared in the methods that have both. The methods disagree on it if two put it in opposite orders, each by more than any stated margin, and it's otherwise too close to tell if one is within that margin. Signs are counted likewise. A percentage is null where the mean size is within the margin. Agreement between methods doesn't show that they're right.", "quantities": [{"quantity": "the relaxation volume, in Å³", "methods_and_checks": ["Plane-wave PAW DFT, from supercells' stresses, with each method on its own lattice. Against measurements, and as a share of their mean size, HSE06 missed the volumes of 12 dopants in Si, Ge, GaAs and diamond by 20% on average, the pressure shifts of 16 levels in Si, Ge, GaAs and InP by 19%, and the traceless dipoles of 6 defects in Si and diamond by 26%, with every clear sign right. Most of those levels' shifts are largely the band's own. No other host was checked, and so no oxide or nitride."], "members": [{"member": "N on a site of O", "HSE06": 4.9, "DD-r²SCAN": 4.7, "r²SCAN": 4.7}, {"member": "a vacancy of O", "HSE06": -0.1, "DD-r²SCAN": -0.2, "r²SCAN": -0.2}], "agreement": {"margin": 0.7, "all methods": {"on_each_member's_sign": {"agree": 1, "disagree": 0, "too_close_to_tell": 1}, "on_each_pair's_order": {"agree": 1, "disagree": 0}}, "DD-r²SCAN against HSE06": {"on_each_member's_sign": {"agree": 1, "disagree": 0, "too_close_to_tell": 1}, "on_each_pair's_order": {"agree": 1, "disagree": 0}, "mean_difference": -0.15, "mean_absolute_difference_as_percent_of_the_mean_size": 6.0, "mean_absolute_difference_in_changes_between_members_as_percent_of_their_mean_size": 2.0}, "r²SCAN against HSE06": {"on_each_member's_sign": {"agree": 1, "disagree": 0, "too_close_to_tell": 1}, "on_each_pair's_order": {"agree": 1, "disagree": 0}, "mean_difference": -0.15, "mean_absolute_difference_as_percent_of_the_mean_size": 6.0, "mean_absolute_difference_in_changes_between_members_as_percent_of_their_mean_size": 2.0}}}]}